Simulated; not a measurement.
{"subject": "Diffusion of O as an interstitial along the Σ5 (210)[001] symmetric tilt boundary of Al3Sc (L12)", "series": ["Interstitials diffusing along the Σ5 (210)[001] symmetric tilt boundary of Al3Sc (L12), in which the moving element changes", "Diffusion of O as an interstitial along grain boundaries of Al3Sc (L12), in which the boundary changes"], "method": "Plane-wave PAW r²SCAN, at a cutoff of 540 eV, with no spin–orbit coupling, zero-point energy, tunnelling or entropy. The periodic cell has 168 sites and one defect, 9.1 Å from its images. Its size is fixed, as are the atoms at its second boundary, 13.2 Å away. The perfect crystal's cell has 108 sites, and meshes that are about as dense. A learned potential proposed the defect's forms and the hops between them, some of several atoms at once, within about 4.5 Å of the boundary. An optimiser of ours then relaxed on r²SCAN's forces the forms that might be lowest, and the forms and saddles of the lowest routes, aiming at 0.03 eV/Å, on 3 k-points and with a Gaussian smearing of 0.25 eV. Those runs had no spin. Hops in which atoms pass from site to site in a ring round the cell, or that take an antisite about half its width from the rest of the defect, were left out. Each relaxed hop was traced from end to end, in steps that move no atom by more than about 1 Å, so a short one may have no points but its ends and its top. No frequencies were calculated. Each energy is a single point on 18 k-points, with a search for lower electronic states, extrapolated from a smearing of 0.15 eV. There the program solves a few k-points and interpolates to the rest, and the search's trials take a coarser mesh. The other methods are such single points on r²SCAN's deciding structures, on 18 k-points, scaled to their own volume of Al3Sc: PBEsol (510 eV, lengths × 0.9961) and RPBE (510 eV, lengths × 1.0128). Lengths, charges and moments are r²SCAN's. A route is a chain of hops that carries O on without end, at least partly along the named direction, and its migration barrier is its highest point over that defect's lowest form. Each migration barrier counts from the lowest state in its own cell, so where the boundary binds the mover it can have a higher one than the crystal and still carry more.", "known_errors": "In random cases without a gap, a second search, twice as hard and on another potential, changed the easiest direction's value by 0.03 eV on average (2% of the mean value), and by over 0.1 eV in 4 of 32, and the other direction's by 0.02 eV on average (1% of the mean value), and by over 0.1 eV in 3 of 32. In tests, mostly of metals' grain boundaries, a new search in a cell of about twice the area changed the easiest direction's value by 0.15 eV on average (8% of the mean value), and by over 0.1 eV in 7 of 12, and the other direction's by 0.13 eV on average (6% of the mean value), and by over 0.1 eV in 3 of 11. One ordered boundary or interface at 0 K isn't a real one, which is more disordered and has many routes.", "lab_check": "Too few measurements could be compared to pass or fail our migration barriers in conducting compounds. The mean error of r²SCAN was 1.56 eV for 3 loosely measured activation energies of guests in films of TiN (205% of their size, with all of ours too high). Such measurements disagree widely, and a film may have open gaps between its grains.", "clean_boundary": {"method": "r²SCAN", "crystal": "L12", "sigma": 5, "disorientation_deg": 36.87, "energy_J_m2": 0.9, "excess_volume_A": 0.41, "work_of_separation_J_m2": 2.28, "roomiest_hole_radius_A": 2.34, "roomiest_hole_radius_in_the_bulk_A": 2.04, "repeat_in_coincidence_cells": 1, "found_by": "A search of 1,721 trials on interatomic potentials, ranked by the learned PET-MAD, varied the grains' slide, the boundary's number of atoms and its repeat, at the crystal's composition. r²SCAN relaxed the lowest candidates, and this is the lowest of those that ended soundly, or the simplest that ties with it. Another form lies within 3% of its energy."}, "in_the_perfect_crystal": [{"defect": "O as an interstitial", "searched": {"PET-MAD": {"starts": 25, "forms": 2, "paths": 33}, "r²SCAN": {"forms": 2, "paths": 3, "further_tops_looked_at": 2}}, "forms": [{"form": "A", "O": {"neighbours_A": {"Al": [1.82, 1.82, 1.82], "Sc": [2.12]}, "next_atom_beyond_those_A": 3.19, "Voronoi_volume_A3": 10.5, "Bader_charge_e": -1.87}, "over_the_lowest_form_eV": {"r²SCAN": 0.0}}, {"form": "B", "O": {"neighbours_A": {"Al": [1.76, 1.76], "Sc": [2.21, 2.21]}, "next_atom_beyond_those_A": 2.9, "Voronoi_volume_A3": 10.5, "Bader_charge_e": -1.8}, "over_the_lowest_form_eV": {"r²SCAN": 0.34}}], "main_hops": [{"hop": 1, "between_forms": ["A", "B"], "atoms_that_move_A": [["O", 1.13]], "O_at_the_top": {"neighbours_A": {"Al": [1.76, 1.76]}, "next_atom_beyond_those_A": 2.16, "Voronoi_volume_A3": 10.7, "Bader_charge_e": -1.82}, "top_over_its_two_ends_eV": {"r²SCAN": [0.46, 0.12]}, "top_over_the_lowest_form_eV": {"r²SCAN": 0.46}}, {"hop": 2, "between_forms": ["A", "B"], "atoms_that_move_A": [["O", 2.09]], "O_at_the_top": {"neighbours_A": {"Al": [1.82, 2.06, 2.07], "Sc": [2.18, 2.18]}, "next_atom_beyond_those_A": 2.62, "Voronoi_volume_A3": 9.7, "Bader_charge_e": -1.87}, "top_over_its_two_ends_eV": {"r²SCAN": [0.59, 0.25]}, "top_over_the_lowest_form_eV": {"r²SCAN": 0.59}}], "lowest_route_in_any_direction": {"hops_in_a_repeat": 4, "repeat_A": 4.09, "highest_hop": 2, "migration_barrier_eV": {"r²SCAN": 0.59, "PBEsol": 0.43, "RPBE": 0.52}}}], "at_the_boundary": [{"defect": "O as an interstitial", "searched": {"PET-MAD": {"starts": 75, "forms": 26, "paths": 1027}, "r²SCAN": {"forms": 11, "paths": 17, "further_tops_looked_at": 30}}, "forms": [{"form": "A", "O": {"height_A": 1.35, "neighbours_A": {"Al": [1.83, 1.84, 1.9], "Sc": [2.2]}, "next_atom_beyond_those_A": 3.18, "Voronoi_volume_A3": 11.8}, "over_the_lowest_form_eV": {"r²SCAN": 0.0}}, {"form": "B", "O": {"height_A": 0.48, "neighbours_A": {"Al": [1.84, 1.85, 1.97], "Sc": [2.39, 2.4]}, "next_atom_beyond_those_A": 3.27, "Voronoi_volume_A3": 11.3}, "over_the_lowest_form_eV": {"r²SCAN": 0.02}}, {"form": "C", "O": {"height_A": 1.18, "neighbours_A": {"Al": [1.95, 1.97, 1.97], "Sc": [2.21, 2.21]}, "next_atom_beyond_those_A": 3.32, "Voronoi_volume_A3": 11.4}, "over_the_lowest_form_eV": {"r²SCAN": 0.22}}, {"form": "D", "O": {"height_A": 0.57, "neighbours_A": {"Al": [1.83, 1.84, 1.86], "Sc": [2.26]}, "next_atom_beyond_those_A": 3.12, "Voronoi_volume_A3": 12.1}, "over_the_lowest_form_eV": {"r²SCAN": 0.28}}, {"form": "E", "O": {"height_A": 0.68, "neighbours_A": {"Al": [1.8, 1.84], "Sc": [2.11, 2.29]}, "next_atom_beyond_those_A": 2.9, "Voronoi_volume_A3": 12.2}, "over_the_lowest_form_eV": {"r²SCAN": 0.36}}, {"form": "F", "O": {"height_A": 1.18, "neighbours_A": {"Al": [1.8, 1.85], "Sc": [2.16, 2.3]}, "next_atom_beyond_those_A": 2.91, "Voronoi_volume_A3": 12.2}, "over_the_lowest_form_eV": {"r²SCAN": 0.38}}], "main_hops": [{"hop": 1, "between_forms": ["F", "E"], "atoms_that_move_A": [["O", 1.58]], "O_at_the_top": {"height_A": 1.23, "neighbours_A": {"Al": [1.83, 1.85, 2.24], "Sc": [2.18]}, "next_atom_beyond_those_A": 2.7, "Voronoi_volume_A3": 12.1}, "top_over_its_two_ends_eV": {"r²SCAN": [0.21, 0.23]}, "top_over_the_lowest_form_eV": {"r²SCAN": 0.59}}, {"hop": 2, "between_forms": ["C", "D"], "atoms_that_move_A": [["O", 1.76]], "O_at_the_top": {"height_A": 1.0, "neighbours_A": {"Al": [1.79, 1.83, 2.2], "Sc": [2.19]}, "next_atom_beyond_those_A": 2.65, "Voronoi_volume_A3": 11.4}, "top_over_its_two_ends_eV": {"r²SCAN": [0.39, 0.34]}, "top_over_the_lowest_form_eV": {"r²SCAN": 0.62}}, {"hop": 3, "between_forms": ["B", "D"], "atoms_that_move_A": [["O", 1.49]], "O_at_the_top": {"height_A": 0.04, "neighbours_A": {"Al": [1.79, 1.86]}, "next_atom_beyond_those_A": 2.11, "Voronoi_volume_A3": 12.1}, "top_over_its_two_ends_eV": {"r²SCAN": [0.71, 0.45]}, "top_over_the_lowest_form_eV": {"r²SCAN": 0.73}}, {"hop": 4, "between_forms": ["C", "E"], "atoms_that_move_A": [["O", 1.47]], "O_at_the_top": {"height_A": 0.9, "neighbours_A": {"Al": [1.81], "Sc": [2.04, 2.14]}, "next_atom_beyond_those_A": 2.48, "Voronoi_volume_A3": 12.4}, "top_over_its_two_ends_eV": {"r²SCAN": [0.57, 0.44]}, "top_over_the_lowest_form_eV": {"r²SCAN": 0.8}}], "lowest_route_along_[001]": {"hops_in_a_repeat": 4, "repeat_A": {"[001]": 4.09, "[1-20]": 0.0}, "highest_hop": 3, "migration_barrier_eV": {"r²SCAN": 0.73, "PBEsol": 0.62, "RPBE": 0.62}}, "lowest_route_along_[1-20]": {"hops_in_a_repeat": 10, "repeat_A": {"[001]": 8.17, "[1-20]": 9.14}, "highest_hop": 4, "migration_barrier_eV": {"r²SCAN": 0.8, "PBEsol": 0.66, "RPBE": 0.66}}}], "result": {"in the perfect crystal": {"migration_barrier_eV": {"r²SCAN": 0.59, "PBEsol": 0.43, "RPBE": 0.52}}, "along [001]": {"migration_barrier_eV": {"r²SCAN": 0.73, "PBEsol": 0.62, "RPBE": 0.62}}, "along [1-20]": {"migration_barrier_eV": {"r²SCAN": 0.8, "PBEsol": 0.66, "RPBE": 0.66}}, "segregation_energy_eV_negative_if_bound": {"r²SCAN": -0.73, "PBEsol": -0.71, "RPBE": -0.66}, "easiest_top_over_the_lowest_state_in_the_perfect_crystal_eV": {"r²SCAN": 0.0, "PBEsol": -0.09, "RPBE": -0.04}, "easiest_direction_less_the_perfect_crystal_eV": {"r²SCAN": 0.14, "PBEsol": 0.2, "RPBE": 0.1}, "agreement": "The methods agree on the sign. In r²SCAN, PBEsol and RPBE the migration barrier is higher along the boundary. They span 0.10 eV, or 50% of the largest.", "with_the_segregation_energy_counted": {"about": "That difference plus the segregation energy is the change in the activation energy of the flux that this defect carries, while it's dilute and in equilibrium with the perfect crystal. A strongly bound one soon fills its sites, and then gains less. Another defect may carry more.", "easiest_direction_less_the_perfect_crystal_eV": {"r²SCAN": -0.59, "PBEsol": -0.52, "RPBE": -0.56}, "agreement": "The methods agree on the sign. In r²SCAN, PBEsol and RPBE that flux has a lower activation energy along the boundary. They span 0.07 eV, or 12% of the largest."}, "log10_rates": {"about": "The common logarithm of (kT/h) exp(−E/kT), per second, with that migration barrier as E. The prefactor is assumed, and entropies and correlation are left out, so it may be off by a few powers of ten. It's for a defect that is already there.", "at_100_C": {"easiest direction": {"r²SCAN": 3.0, "PBEsol": 4.5, "RPBE": 4.5, "spread": 1.5}, "perfect crystal": {"r²SCAN": 4.9, "PBEsol": 7.1, "RPBE": 5.9, "spread": 2.2}}, "at_400_C": {"easiest direction": {"r²SCAN": 7.7, "PBEsol": 8.5, "RPBE": 8.5, "spread": 0.8}, "perfect crystal": {"r²SCAN": 8.7, "PBEsol": 9.9, "RPBE": 9.3, "spread": 1.2}}}}, "structures": {"of": "O as an interstitial, at the boundary, relaxed in r²SCAN", "cell_A": [[12.2598, 0.0, 0.0], [0.0, 9.1379, 0.0], [0.0, 0.0, 26.415]], "boundary_at_z_A": 13.21, "symbols": "Al Sc Al Al Al Al Sc Al Al Sc Al Al Al Al Sc Al Al Sc Al Al Al Al Sc Al Al Al Sc Al Al Sc Al Al Al Al Sc Al Al Al Sc Al Al Sc Al Al Al Al Sc Al Al Sc Al Al Al Al Sc Al Al Sc Al Al Al Al Sc Al Al Al Sc Al Al Sc Al Al Al Al Sc Al Al Sc Al Al Al Al Sc Al Al Al Sc Al Al Sc Al Al Al Al Sc Al Al Sc Al Al Al Al Sc Al Al Sc Al Al Al Al Sc Al Al Al Sc Al Al Sc Al Al Al Al Sc Al Al Sc Al Al Al Al Sc Al Al Al Sc Al Al Sc Al Al Al Al Sc Al Al Sc Al Al Al Al Sc Al Al Sc Al Al Al Al Sc Al Al Al Sc Al Al Sc Al Al O", "lowest_form_A": [[2.04, 1.54, 0.22], [0.0, 8.48, 0.87], [2.04, 4.02, 1.26], [0.0, 2.27, 1.93], [0.0, 6.84, 24.49], [2.04, 8.59, 25.15], [0.0, 3.91, 25.54], [2.04, 6.11, 26.2], [6.13, 1.54, 0.22], [4.09, 8.48, 0.87], [6.13, 4.02, 1.26], [4.09, 2.27, 1.93], [4.09, 6.84, 24.49], [6.13, 8.59, 25.15], [4.09, 3.91, 25.54], [6.13, 6.11, 26.2], [10.22, 1.54, 0.22], [8.17, 8.48, 0.87], [10.22, 4.02, 1.26], [8.17, 2.27, 1.93], [8.17, 6.84, 24.49], [10.22, 8.59, 25.15], [8.17, 3.91, 25.54], [10.22, 6.11, 26.2], [2.04, 6.93, 2.25], [2.04, 0.47, 2.86], [-0.0, 5.03, 2.96], [-0.0, 7.8, 3.82], [2.04, 3.21, 3.88], [-0.0, 1.4, 4.74], [2.04, 5.94, 4.81], [2.04, 8.7, 5.64], [-0.01, 4.12, 5.68], [2.04, 2.3, 6.59], [-0.0, 6.86, 6.6], [-0.0, 0.47, 7.49], [2.04, 5.03, 7.54], [2.04, 7.81, 8.4], [-0.02, 3.19, 8.39], [2.02, 1.4, 9.32], [0.01, 5.91, 9.39], [-0.0, 8.71, 10.23], [2.01, 4.16, 10.36], [2.06, 6.83, 10.96], [-0.11, 2.26, 11.24], [2.05, 0.56, 11.96], [-0.0, 5.42, 12.45], [2.3, 3.09, 13.1], [2.08, 7.62, 13.45], [-0.02, 0.56, 14.11], [2.09, 5.19, 14.51], [-0.0, 6.87, 15.16], [2.03, 2.19, 15.48], [2.06, 8.68, 16.09], [0.02, 4.12, 16.18], [-0.0, 1.34, 17.05], [2.06, 5.94, 17.12], [0.01, 7.75, 17.96], [2.05, 3.21, 18.02], [2.05, 0.45, 18.87], [0.01, 5.02, 18.92], [2.05, 6.85, 19.82], [0.01, 2.28, 19.82], [0.0, 8.68, 20.72], [2.05, 4.11, 20.77], [2.05, 1.36, 21.61], [0.0, 5.95, 21.68], [2.04, 7.77, 22.54], [0.0, 3.22, 22.59], [0.0, 0.46, 23.44], [2.04, 5.03, 23.56], [2.04, 2.36, 24.16], [6.13, 6.93, 2.25], [6.13, 0.47, 2.86], [4.09, 5.04, 2.96], [4.08, 7.8, 3.83], [6.12, 3.21, 3.88], [4.08, 1.4, 4.74], [6.12, 5.94, 4.81], [6.12, 8.7, 5.65], [4.08, 4.13, 5.7], [6.12, 2.3, 6.6], [4.08, 6.87, 6.6], [4.08, 0.48, 7.5], [6.12, 5.04, 7.55], [6.13, 7.81, 8.38], [4.07, 3.21, 8.47], [6.13, 1.4, 9.32], [4.08, 5.94, 9.39], [4.09, 8.72, 10.22], [6.14, 4.14, 10.34], [6.14, 6.83, 10.94], [4.13, 2.33, 11.27], [6.14, 0.57, 11.95], [4.17, 5.32, 12.37], [6.14, 3.05, 13.0], [6.14, 7.6, 13.43], [4.1, 0.66, 14.09], [6.15, 5.13, 14.5], [4.12, 6.88, 15.17], [6.14, 2.22, 15.47], [6.14, 8.68, 16.08], [4.1, 4.1, 16.19], [4.1, 1.34, 17.05], [6.14, 5.94, 17.11], [4.1, 7.76, 17.98], [6.14, 3.21, 18.03], [6.14, 0.46, 18.87], [4.09, 5.02, 18.92], [6.14, 6.85, 19.82], [4.09, 2.28, 19.82], [4.09, 8.68, 20.72], [6.14, 4.11, 20.78], [6.13, 1.36, 21.61], [4.09, 5.95, 21.68], [6.13, 7.77, 22.54], [4.09, 3.22, 22.59], [4.09, 0.46, 23.45], [6.13, 5.03, 23.56], [6.13, 2.36, 24.16], [10.22, 6.93, 2.25], [10.22, 0.47, 2.86], [8.17, 5.04, 2.97], [8.17, 7.8, 3.82], [10.21, 3.21, 3.87], [8.17, 1.4, 4.74], [10.21, 5.94, 4.8], [10.21, 8.7, 5.64], [8.16, 4.12, 5.7], [10.2, 2.3, 6.59], [8.17, 6.87, 6.6], [8.17, 0.48, 7.49], [10.21, 5.04, 7.54], [10.21, 7.8, 8.38], [8.17, 3.2, 8.45], [10.21, 1.39, 9.31], [8.18, 5.94, 9.37], [8.17, 8.71, 10.21], [10.22, 4.12, 10.34], [10.21, 6.82, 10.95], [8.15, 2.32, 11.26], [10.19, 0.56, 11.95], [8.17, 5.27, 12.35], [10.11, 3.03, 12.99], [10.19, 7.6, 13.44], [8.17, 0.66, 14.09], [10.22, 5.12, 14.49], [8.17, 6.87, 15.16], [10.23, 2.22, 15.46], [10.22, 8.68, 16.08], [8.18, 4.11, 16.2], [8.18, 1.34, 17.04], [10.22, 5.94, 17.11], [8.18, 7.75, 17.97], [10.23, 3.21, 18.02], [10.22, 0.45, 18.87], [8.18, 5.02, 18.92], [10.22, 6.85, 19.82], [8.18, 2.28, 19.82], [8.18, 8.68, 20.72], [10.22, 4.11, 20.77], [10.22, 1.36, 21.61], [8.18, 5.95, 21.68], [10.22, 7.77, 22.54], [8.18, 3.22, 22.59], [8.18, 0.46, 23.45], [10.22, 5.03, 23.56], [10.22, 2.36, 24.16], [1.02, 3.56, 11.86]], "top_of_the_easiest_route_A": [[2.04, 1.54, 0.22], [0.0, 8.48, 0.87], [2.04, 4.02, 1.26], [0.0, 2.27, 1.93], [0.0, 6.84, 24.49], [2.04, 8.59, 25.15], [0.0, 3.91, 25.54], [2.04, 6.11, 26.2], [6.13, 1.54, 0.22], [4.09, 8.48, 0.87], [6.13, 4.02, 1.26], [4.09, 2.27, 1.93], [4.09, 6.84, 24.49], [6.13, 8.59, 25.15], [4.09, 3.91, 25.54], [6.13, 6.11, 26.2], [10.22, 1.54, 0.22], [8.17, 8.48, 0.87], [10.22, 4.02, 1.26], [8.17, 2.27, 1.93], [8.17, 6.84, 24.49], [10.22, 8.59, 25.15], [8.17, 3.91, 25.54], [10.22, 6.11, 26.2], [2.04, 6.92, 2.25], [2.04, 0.46, 2.86], [0.0, 5.02, 2.97], [0.0, 7.79, 3.82], [2.04, 3.19, 3.88], [0.0, 1.38, 4.74], [2.04, 5.92, 4.81], [2.04, 8.68, 5.65], [0.0, 4.1, 5.7], [2.05, 2.28, 6.6], [0.0, 6.84, 6.6], [0.0, 0.45, 7.49], [2.05, 5.01, 7.56], [2.06, 7.76, 8.39], [0.01, 3.18, 8.46], [2.05, 1.35, 9.31], [0.0, 5.9, 9.38], [0.0, 8.68, 10.21], [2.06, 4.1, 10.35], [2.03, 6.76, 10.99], [-0.02, 2.27, 11.26], [2.02, 0.6, 11.91], [-0.07, 5.07, 12.25], [2.08, 3.02, 13.0], [2.2, 7.87, 13.52], [-0.02, 0.76, 14.08], [2.0, 5.14, 14.43], [-0.05, 6.94, 15.15], [2.04, 2.26, 15.48], [2.03, 8.72, 16.08], [-0.0, 4.15, 16.2], [-0.0, 1.37, 17.05], [2.03, 5.99, 17.05], [-0.0, 7.79, 18.0], [2.05, 3.26, 18.02], [2.04, 0.48, 18.87], [0.0, 5.06, 18.92], [2.04, 6.87, 19.82], [0.0, 2.31, 19.82], [-0.0, 8.7, 20.72], [2.04, 4.14, 20.77], [2.04, 1.38, 21.61], [-0.0, 5.97, 21.67], [2.04, 7.78, 22.54], [0.0, 3.24, 22.59], [0.0, 0.47, 23.45], [2.04, 5.04, 23.56], [2.04, 2.37, 24.16], [6.13, 6.92, 2.25], [6.13, 0.46, 2.86], [4.09, 5.02, 2.97], [4.09, 7.79, 3.82], [6.13, 3.19, 3.88], [4.09, 1.38, 4.74], [6.13, 5.92, 4.81], [6.13, 8.68, 5.65], [4.09, 4.1, 5.7], [6.13, 2.27, 6.6], [4.09, 6.84, 6.59], [4.08, 0.44, 7.51], [6.13, 5.01, 7.55], [6.13, 7.77, 8.39], [4.09, 3.18, 8.46], [6.13, 1.35, 9.32], [4.1, 5.9, 9.37], [4.07, 8.64, 10.28], [6.15, 4.09, 10.33], [6.15, 6.76, 10.95], [4.11, 2.28, 11.26], [6.15, 0.56, 11.93], [4.19, 5.14, 12.29], [6.16, 3.02, 12.99], [6.15, 7.62, 13.42], [4.13, 0.78, 14.07], [6.16, 5.14, 14.46], [4.12, 6.9, 15.14], [6.15, 2.26, 15.48], [6.13, 8.71, 16.07], [4.08, 4.15, 16.16], [4.09, 1.38, 17.04], [6.13, 5.97, 17.09], [4.08, 7.78, 17.96], [6.13, 3.25, 18.03], [6.13, 0.48, 18.86], [4.08, 5.05, 18.91], [6.12, 6.88, 19.81], [4.08, 2.31, 19.81], [4.09, 8.7, 20.71], [6.12, 4.14, 20.77], [6.13, 1.38, 21.61], [4.08, 5.97, 21.67], [6.13, 7.78, 22.54], [4.08, 3.24, 22.59], [4.09, 0.47, 23.45], [6.12, 5.04, 23.55], [6.13, 2.37, 24.16], [10.22, 6.92, 2.25], [10.22, 0.46, 2.86], [8.17, 5.02, 2.97], [8.17, 7.79, 3.82], [10.22, 3.19, 3.88], [8.17, 1.38, 4.74], [10.22, 5.92, 4.81], [10.22, 8.68, 5.64], [8.18, 4.1, 5.7], [10.22, 2.27, 6.6], [8.17, 6.85, 6.59], [8.18, 0.45, 7.49], [10.22, 5.01, 7.54], [10.22, 7.76, 8.38], [8.17, 3.17, 8.45], [10.22, 1.36, 9.3], [8.18, 5.9, 9.36], [8.18, 8.67, 10.22], [10.19, 4.09, 10.3], [10.22, 6.78, 10.96], [8.17, 2.28, 11.26], [10.22, 0.53, 11.92], [8.19, 5.2, 12.32], [10.18, 3.0, 13.0], [10.2, 7.63, 13.45], [8.18, 0.71, 14.07], [10.24, 5.14, 14.46], [8.18, 6.9, 15.14], [10.21, 2.26, 15.48], [10.21, 8.72, 16.1], [8.18, 4.15, 16.19], [8.18, 1.38, 17.05], [10.22, 5.99, 17.1], [8.16, 7.78, 17.97], [10.22, 3.25, 18.04], [10.21, 0.48, 18.87], [8.17, 5.05, 18.92], [10.21, 6.88, 19.82], [8.17, 2.31, 19.82], [8.17, 8.7, 20.72], [10.22, 4.14, 20.77], [10.22, 1.38, 21.61], [8.17, 5.97, 21.67], [10.21, 7.78, 22.54], [8.17, 3.24, 22.59], [8.17, 0.47, 23.45], [10.21, 5.04, 23.56], [10.22, 2.37, 24.16], [1.25, 6.38, 13.24]]}, "run_times": ["search for forms and paths on the learned potential PET-MAD (169 atoms): 5,375 s on 16 vCPUs (AMD EPYC).", "r²SCAN relaxations of forms, paths and saddles in the DFT code, 56 runs (109 to 169 atoms): 97 to 14,085 s each on 8 vCPUs (AMD EPYC, AMD EPYC 9755, Intel Xeon).", "search for forms and paths on the learned potential PET-MAD, 18 runs (109 to 169 atoms): 3 to 3,711 s each on 8 vCPUs (AMD EPYC, Intel Xeon).", "r²SCAN single point, with a search for lower electronic states, in the DFT code, 10 runs (169 atoms): 39 to 45 s each on one H100.", "PBEsol stresses of the perfect crystal, for its lattice, in the DFT code (4 atoms): 5 s on 16 vCPUs (AMD EPYC).", "PBEsol single point, with a search for lower electronic states, in the DFT code, 4 runs (169 atoms): 24 to 27 s each on one H100.", "RPBE stresses of the perfect crystal, for its lattice, in the DFT code (4 atoms): 5 s on 16 vCPUs (AMD EPYC).", "RPBE single point, with a search for lower electronic states, in the DFT code, 4 runs (169 atoms): 26 to 28 s each on one H100.", "r²SCAN single point, with a search for lower electronic states, in the DFT code (168 atoms): 30 s on one H200.", "PBEsol single point, with a search for lower electronic states, in the DFT code (168 atoms): 19 s on one H200.", "RPBE single point, with a search for lower electronic states, in the DFT code (168 atoms): 20 s on one H200.", "r²SCAN single point, with a search for lower electronic states, in the DFT code, 5 runs (108 to 109 atoms): 304 to 815 s each on 8 vCPUs (AMD EPYC, Intel Xeon).", "PBEsol single point, with a search for lower electronic states, in the DFT code, 3 runs (108 to 109 atoms): 174 to 299 s each on 8 vCPUs (AMD EPYC, Intel Xeon).", "RPBE single point, with a search for lower electronic states, in the DFT code, 3 runs (108 to 109 atoms): 138 to 322 s each on 8 vCPUs (AMD EPYC, AMD EPYC 9755, Intel Xeon)."]}